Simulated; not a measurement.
{"formula": "FrCu2F6", "space_group": "I4_1/amd", "property": "relaxed structure and formation energy", "method": {"name": "r²SCAN", "program": "dft", "known_error": "On oxides and halides in our tests, it missed measured formation enthalpies by 0.07 eV per atom and volumes by 1% on average."}, "notes": ["A learned potential took the relaxation's first steps, and DFT finished it. No distortion of lower symmetry was looked for, except any that an order of spins or orbitals brings, so the crystal may be unstable against one.", "The hull is built from a list of measured and predicted phases of these elements, in the same method. Most of those were relaxed by a learned potential and then loosely by DFT, which in a few left the potential's cell as it was.", "A label such as F1 counts that element's sites, in the structure's order.", "The formation energy is relative to bcc Fr (a calculated form, as the solid has never been made), fcc Cu and F₂ molecules.", "Our list of phases has no other structure of this formula, so none was compared.", "Nearly all the compounds of Fr from which the hull is built are copies of like elements' compounds, so a missing competing phase is likelier than usual.", "Francium has no stable isotope, so this crystal is radioactive.", "Without a U, r²SCAN can turn an insulating oxide or halide with moments into a metal.", "r²SCAN can give a metal moments that are too large, or that the real one lacks, and can choose the wrong order."], "caution": "Some of these results are doubtful; see the notes after them.", "values": {"formation_energy_eV_per_atom": -2.125, "energy_above_hull_meV_per_atom": 0, "band_gap_eV": 0.0, "states_at_fermi_level_per_eV_per_atom": 0.11, "unenhanced_sommerfeld_coefficient_mJ_per_K2_per_mol_of_atoms": 0.26, "density_g_per_cm3": 5.73, "volume_Å3_per_atom": 14.96, "magnetic_order": "antiferromagnetic", "kind_of_order_is_decided_in_this_method": true, "net_moment_μB_per_formula_unit": 0.0, "formation_energy_with_spin_orbit_eV_per_atom": -2.126, "band_gap_with_spin_orbit_eV": 0.0, "states_at_fermi_level_with_spin_orbit_per_eV_per_atom": 0.11, "dimensions_of_bonding": 3, "is_polar": false, "nearest_neighbours_Å": {"Cu–F": 1.92, "Fr–F": 3.07}, "neighbours": {"Fr": "6 F (2 at 3.07 and 4 at 3.22 Å) [FrF₆ octahedron; 12 more F at 3.66 to 3.70 Å]", "Cu": "6 F (4 at 1.92 and 2 at 1.96 Å) [CuF₆ octahedron]", "F1": "2 Cu at 1.96 Å (138° apart) and 1 Fr at 3.07 Å", "F2": "2 Cu at 1.92 Å (140° apart) and 1 Fr at 3.22 Å"}, "shortest_distances_of_other_pairs_Å": {"Cu–Cu": 3.61}, "lowest_mixture_of_other_formulas": [{"formula": "FrCu3F9", "space_group": "P6/mmm", "share_of_atoms": 0.619, "formation_energy_eV_per_atom": -1.98, "structure_is_by_analogy": true}, {"formula": "FrCu2F5", "space_group": "P2_1/c", "share_of_atoms": 0.254, "formation_energy_eV_per_atom": -2.141, "structure_is_by_analogy": true}, {"formula": "Fr2CuF5", "space_group": "P4/mmm", "share_of_atoms": 0.127, "formation_energy_eV_per_atom": -2.389, "structure_is_by_analogy": true}], "energy_above_that_mixture_meV_per_atom": -53}, "structure": {"origin_choice": 2, "cell": {"a": 7.317, "c": 10.056}, "sites": [["Fr", "4a", 0, 0.75, 0.125], ["Cu", "8d", 0, 0, 0.5], ["F", "8e", 0, 0.25, 0.1806], ["F", "16g", 0.3116, 0.5616, 0.875]], "relaxed_in": "r²SCAN", "before_relaxation": {"source": "a guess, made by putting other elements into another crystal's structure, with its cell estimated from like compounds, by learned potentials and a fit to DFT's volumes", "space_group": "I4_1/amd", "origin_choice": 2, "cell": {"a": 7.311, "c": 10.236}, "sites": [["Fr", "4a", 0, 0.75, 0.125], ["Cu", "8d", 0, 0, 0.5], ["F", "8e", 0, 0.25, 0.1851], ["F", "16g", 0.3101, 0.5601, 0.875]]}}, "notes_on_the_results": {"notes": ["The values with spin–orbit coupling rest on a further run, with no atom moved and the spins started at right angles to c. All the others leave it out. The coupling's change in the states at the Fermi level is only rough, above all near a band's edge, since its tetrahedra aren't corrected for the bands' curvature.", "The states at the Fermi level are averaged over about 0.1 eV. Its bands overlap so little that this average may be what gives it most of them, so they and the Sommerfeld coefficient are only rough.", "Through its 6 F, Cu shares corners with 6 Cu (Cu–F–Cu 138 to 140°). That count leaves out Fr.", "The relaxed crystal is itself among the listed phases, one built by analogy with a form of CsCu₂F₆.", "The starting and relaxed structures are both distorted forms of one more symmetric crystal, but about different axes of it. So the two cells' axes are turned against each other, and their lengths and sites can't be compared one by one. The given structure, and any values by direction, are those of one domain of that distortion. A mixture of domains, or warmth, could average the distortion out.", "Any gap is under 0.05 eV, as the valence and conduction bands touch or nearly do.", "With spin–orbit coupling it has no gap, as the valence and conduction bands touch. Without it there is none, as they touch."]}, "run_times": {"relaxation_and_ground_state": ["The learned potential PET-MAD, first guess at the structure, which DFT may not use (18 atoms): 11 s on 4 vCPUs (Intel Xeon).", "r²SCAN single point, 5 runs (18 atoms): from 14 s (5×5×5 k-mesh, light settings) to 1.7 min (5×5×5 k-mesh, spin-polarised, light settings) on 4 vCPUs (Intel Xeon), summing to 4.6 min.", "r²SCAN single point, 5 runs (spin-polarised): from 16 s (18 atoms, 7×7×7 k-mesh) to 59 s (36 atoms, 64 k-points, light settings) on 16 vCPUs, summing to 2.9 min.", "r²SCAN relaxation, 4 runs (18 atoms, spin-polarised): from 1.9 min (5×5×5 k-mesh, 8 steps) to 4.8 min (75 k-points, 10 steps) on 16 vCPUs (Intel Xeon), summing to 12 min.", "r²SCAN single point with band energies, 3 runs (18 atoms, 5×5×5 k-mesh, spin-polarised): from 57 s (bands at 32 k-points) to 96 s (bands at 152 k-points) on 16 vCPUs (Intel Xeon), summing to 3.5 min.", "r²SCAN single point with density of states (18 atoms, 4×4×4 k-mesh, 8×8×8 k-mesh for the density of states, spin-polarised): 59 s on 16 vCPUs (Intel Xeon).", "r²SCAN+SOC single point with density of states (18 atoms, 4×4×4 k-mesh, 8×8×8 k-mesh for the density of states): 6.3 min on 16 vCPUs (Intel Xeon).", "r²SCAN+SOC single point with band energies (18 atoms, 4×4×4 k-mesh, bands at 10 k-points): 3.5 min on 16 vCPUs (Intel Xeon).", "Together these used 8.0 vCPU-hours."]}}